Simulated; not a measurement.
{"formula": "K2MgU3O11", "space_group": "R-3c", "property": "Bader charges", "method": {"name": "r²SCAN, with Bader's analysis of the density", "program": "our DFT code", "known_error": "In our tests on over 100 crystals, our DFT code's and VASP's mean charges of an element differed by 0.01 e in the median, and by about 0.3 e at most, in perchlorates, where our DFT code's match a calculation with all the electrons."}, "notes": ["A Bader charge is not an oxidation state: in a salt it's usually smaller, and in an alloy it also counts how the atoms share the space.", "Our own script averages the atoms' charges, and gives any maximum of the density on a bond between two like atoms of a non-metal or metalloid to those atoms.", "The values leave out spin–orbit coupling.", "The remaining notes are on the crystal's structure and ground state.", "Where empty 5f levels set the gap, that in r²SCAN can be far narrower than a hybrid functional's, and we haven't tested it against measurement.", "With spin–orbit coupling a gap in r²SCAN is usually too narrow, so it needn't be nearer the real one than the gap without."], "caution": "The crystal's structure or ground state is in some doubt; see the notes after the results.", "values": {"mean_charges_e": {"K": 0.87, "Mg": 1.78, "U": 3.01, "O": -1.14}, "mean_basin_volumes_Å3": {"K": 18.9, "Mg": 5.0, "U": 13.9, "O": 14.5}}, "structure": {"cell": {"a": 6.818, "c": 36.439}, "sites": [["K", "12c", 0, 0, 0.1725], ["Mg", "6b", 0, 0, 0], ["U", "18e", 0.3666, 0, 0.25], ["O", "12c", 0, 0, 0.0964], ["O", "18e", 0.7488, 0, 0.25], ["O", "36f", 0.0197, 0.2716, 0.5321]], "relaxed_in": "r²SCAN", "starting_structure": "a guess, made by putting other elements into another crystal's structure, and relaxing or resizing it with learned potentials"}, "ground_state": {"method": "r²SCAN", "program": "our DFT code", "energy_above_hull_meV_per_atom": 0, "magnetic_order": "none"}, "notes_on_the_results": {"notes": ["The remaining notes are on the crystal's structure and ground state.", "The ground state's band edges weren't searched for again with spin–orbit coupling, so its gap with that may be too wide."]}, "run_times": {"this_property": ["Our DFT code, r²SCAN single point with Bader charges (34 atoms, 100 k-points): 22 s on 16 vCPUs (Intel Xeon)."]}}